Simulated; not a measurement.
{"material": "Cmcm CaAg(111) on F-43m CdSe(110)", "family": "metals on semiconductors and insulators", "design": {"substrate": "CdSe F-43m", "film": "CaAg", "fit": 1}, "method": "One abrupt interface between two stoichiometric slabs in vacuum, at 0 K, with the film strained to the substrate. Each crystal was relaxed beforehand in r²SCAN+rVV10 in VASP. The learned potential PET-MAD ranked its faces and endings, and with D3 chose the arrangement, and but for a ferromagnet set the film's thinning and inner displacements and each slab's far face, which DFT holds as they are. r²SCAN+rVV10 in our DFT code (PAW, 480 eV, dipole correction) relaxed up to 6 Å on each side of the interface, and the same atoms of each slab alone, for up to three pairs of endings. The values are those of the pair with the highest work of separation less what its two cuts cost in the potential. Band edges are those of the unstrained bulk crystals in HSE06, plus any spin–orbit shift from r²SCAN in VASP, lined up by the atoms' potentials in each slab's middle, and followed to the interface along any field there.", "check_against_measurements": {"summary": "The barriers were compared with published measurements on 249 pairs, whatever face was measured and with a pair's two barriers related by its measured gap, and were 0.45 eV off for electrons and 0.53 for holes (root mean square), with the largest misses on wide gaps. Their differences between two substrates under one metal beat predicting none, though for electrons only narrowly without the gaps of over 5 eV, but those between two metals on one substrate didn't: they were 0.44 eV off against 0.38, though 70% of those measured at 0.2 eV or more had the right sign. The works were compared with those of 62 pairs, mostly from liquid drops on ceramics or glass and then raised by 28% (the median by which the solid metals' calculated surface energies exceed their liquids' measured surface tensions), and were 0.76 J/m² too high on average, most of all on nitrides, SiC and diamond, and their differences were worse than predicting none (1.04 against 0.54 J/m²). The dipole is unchecked. Where two metals' barriers were calculated to differ by 0.65 eV or more, the measured difference was typically a third of that, so a ranking of metals is the calculation's, and may not hold in real contacts. The 25 electron barriers that were calculated at 0.6 eV or less, with 1.5 eV or more for holes, were 0.5 eV too low on average. About a fifth of the library was added after this comparison: most of its magnets, ordered alloys and semimetals, every crystal of over 24 atoms, and those with Pr, Nd or a noble gas. Eleven electron barriers with those metals, seven of them Cr's, were then 0.77 eV off, or 0.43 without Cr on BN, which was 2.2 eV too low. Three more were stopped unfinished.", "properties": {"electron barrier": {"bar": "missed, with an error in a change of substrate of 0.63 eV, against a bar of 0.40 and 1.31 for predicting no change", "least_change_taken_as_resolved": "0.65 eV"}, "hole barrier": {"bar": "missed, with an error in a change of substrate of 0.80 eV, against a bar of 0.40 and 1.71 for predicting no change", "least_change_taken_as_resolved": "0.8 eV"}}, "failed": {"a barrier's change between two metals on one substrate": "an error of 0.44 eV, against a bar of 0.40 and 0.38 for predicting no change", "work of separation": "an error in a change of 1.04 J/m², against a bar of 0.45 and 0.54 for predicting no change"}}, "warnings": ["Nothing tests whether the two crystals would react, or whether this interface could be grown. Other faces, endings or oxygen contents can give very different values."], "caution": "Some of these results are doubtful; see the notes after them.", "substrate": {"formula": "CdSe", "space_group": "F-43m", "lattice_lengths_A": [6.111, 6.111, 6.111], "face": "(110)", "cells_in_the_ending": 1, "outer_planes_before_relaxing": "CdSe, CdSe at 2.2 Å", "hse06_gap_eV": 1.39, "spin_orbit_coupling_included": true, "bare_ionisation_energy_eV": 6.18, "bare_electron_affinity_eV": 4.79}, "film": {"formula": "CaAg", "space_group": "Cmcm", "lattice_lengths_A": [3.979, 11.276, 4.695], "face": "(111)", "cells_in_the_ending": 1, "outer_planes_before_relaxing": "CaAg, CaAg at 0.9 Å, CaAg at 3.0 Å", "bare_work_function_eV": 3.17}, "fit": "3 cells of CaAg(111) on 4 of CdSe(110), with [11-2] along [1-1-2], in 105.6 Å² and 136 atoms; the film is strained by +2.0% and −4.0% in the plane and +1.3% along its normal", "values": {"electron_barrier_eV": -0.34, "hole_barrier_eV": 1.73, "work_of_separation_J_per_m2": 1.58, "shortest_distance_across_A": 2.71, "interface_dipole_eV": -1.29}, "standard_errors": {"electron_barrier_eV": 0.34, "hole_barrier_eV": 0.34}, "definitions": {"electron_barrier_eV": "The substrate's conduction edge less the Fermi level.", "hole_barrier_eV": "The Fermi level less the substrate's valence edge.", "work_of_separation_J_per_m2": "The energy to part the interface into two relaxed slabs, with the film still strained.", "shortest_distance_across_A": "The shortest distance between an atom of the substrate and one of the film.", "interface_dipole_eV": "How far joining raises the film's levels against the substrate's, from where a common vacuum level puts them.", "standard_errors": "Rough allowances for tied endings, a field in a slab or charge in r²SCAN's bands. They aren't statistical, and leave out the method's own error."}, "search": ["the learned potential PET-MAD, with D3's dispersion, relaxed 32 placings, and has a work of separation of 1.52 J/m² for this one", "CdSe ends, before relaxing and in one cell of its face, in CdSe, CdSe at 2.2 Å", "CaAg ends, before relaxing and in one cell of its face, in CaAg, CaAg at 0.9 Å, CaAg at 3.0 Å"], "other_endings": [], "bonding": "shortest distance across 2.71 Å (Ag–Cd, the film's atom first); contacts within 1.17 times their covalent radii and 0.7 Å of both atoms' shortest: Ag–Cd 5.7 per nm² at 2.71–3.22 Å, Ca–Se 12.3 per nm² at 2.79–3.10 Å, Ca–Cd 10.4 per nm² at 3.01–3.46 Å, Ag–Se 0.9 per nm² at 3.07 Å", "structure": {"cell_A": [[4.321, 6.111, 0.0], [-12.963, 6.111, 0.0], [0.0, 0.0, 48.0]], "symbols": "Cd Se Cd Se Cd Se Cd Se Cd Se Cd Se Cd Se Cd Se Cd Se Cd Se Cd Se Cd Se Cd Se Cd Se Cd Se Cd Se Cd Se Cd Se Cd Se Cd Se Cd Se Cd Se Cd Se Cd Se Cd Se Cd Se Cd Se Cd Se Cd Se Cd Se Cd Se Cd Se Cd Se Cd Se Cd Se Cd Se Cd Se Cd Se Cd Se Cd Se Cd Se Cd Se Cd Se Cd Se Ag Ca Ca Ag Ag Ca Ca Ag Ag Ca Ca Ag Ag Ca Ca Ag Ag Ca Ca Ag Ag Ca Ca Ag Ag Ca Ca Ag Ag Ca Ca Ag Ag Ca Ca Ag Ag Ca Ca Ag Ag Ca Ca Ag Ag Ca Ca Ag", "substrate_atoms": 88, "positions_from_the_learned_potential_A": [[-8.64, 6.59, 8.09], [-6.48, 7.8, 7.36], [-6.48, 9.18, 9.58], [-8.64, 10.71, 9.75], [-8.64, 6.15, 11.91], [-6.48, 7.68, 11.82], [-6.48, 9.17, 14.01], [-8.64, 10.69, 14.01], [-8.64, 6.11, 16.17], [-6.48, 7.64, 16.17], [-6.48, 9.17, 18.34], [-8.64, 10.69, 18.34], [-8.64, 6.11, 20.5], [-6.48, 7.64, 20.5], [-6.48, 9.17, 22.66], [-8.64, 10.69, 22.66], [-8.7, 6.02, 24.85], [-6.5, 7.51, 24.74], [-6.42, 9.01, 26.79], [-8.56, 10.72, 27.09], [-7.29, 5.26, 29.95], [-6.49, 8.13, 29.32], [-4.32, 6.59, 8.09], [-2.15, 7.8, 7.36], [-6.48, 3.07, 9.58], [-8.64, 4.6, 9.75], [-4.32, 6.15, 11.91], [-2.16, 7.68, 11.82], [-6.48, 3.06, 14.01], [-8.64, 4.58, 14.01], [-4.32, 6.11, 16.17], [-2.16, 7.64, 16.17], [-6.48, 3.06, 18.34], [-8.64, 4.58, 18.34], [-4.32, 6.11, 20.5], [-2.16, 7.64, 20.5], [-6.48, 3.06, 22.66], [-8.64, 4.58, 22.66], [-4.3, 6.05, 24.84], [-2.2, 7.66, 24.82], [-6.53, 3.22, 26.82], [-8.72, 4.7, 27.14], [-3.56, 5.42, 29.77], [-2.31, 7.67, 28.89], [0.0, 0.48, 8.09], [-10.8, 7.8, 7.36], [2.17, 3.07, 9.58], [0.0, 4.6, 9.75], [0.01, 0.04, 11.91], [-10.8, 7.68, 11.82], [2.16, 3.06, 14.01], [-0.0, 4.58, 14.01], [0.0, 0.0, 16.17], [-10.8, 7.64, 16.17], [2.16, 3.06, 18.34], [-0.0, 4.58, 18.34], [0.0, 0.0, 20.5], [-10.8, 7.64, 20.5], [2.16, 3.06, 22.66], [-0.0, 4.58, 22.66], [4.29, 6.07, 24.84], [-10.83, 7.58, 24.76], [-10.71, 9.19, 26.77], [-0.01, 4.54, 26.88], [3.25, 4.79, 29.78], [-10.97, 7.82, 29.01], [0.0, 6.59, 8.09], [-2.15, 1.69, 7.36], [-2.16, 3.07, 9.58], [-4.32, 4.6, 9.75], [0.01, 6.15, 11.91], [-2.16, 1.57, 11.82], [-2.16, 3.06, 14.01], [-4.32, 4.58, 14.01], [0.0, 6.11, 16.17], [-2.16, 1.53, 16.17], [-2.16, 3.06, 18.34], [-4.32, 4.58, 18.34], [-0.0, 6.11, 20.5], [-2.16, 1.53, 20.5], [-2.16, 3.06, 22.66], [-4.32, 4.58, 22.66], [-0.04, 6.15, 24.75], [-2.18, 1.52, 24.83], [-2.3, 3.18, 26.83], [-4.4, 4.73, 27.15], [0.08, 6.0, 29.05], [-2.46, 1.9, 29.23], [0.89, 4.05, 40.64], [-0.51, 6.95, 40.52], [-9.17, 9.44, 39.87], [2.4, 6.22, 39.71], [-10.71, 7.67, 37.81], [0.87, 4.45, 37.61], [-2.06, 6.95, 36.95], [-9.21, 9.84, 36.74], [2.3, 5.24, 34.78], [-10.57, 7.9, 34.65], [-0.59, 4.43, 34.07], [-0.53, 1.41, 33.9], [2.09, 3.68, 32.4], [1.97, 6.59, 31.78], [-0.12, 3.11, 30.29], [-1.09, 5.88, 31.48], [-6.31, 10.16, 40.64], [-12.03, 6.95, 40.52], [-3.41, 9.44, 39.87], [-9.13, 6.22, 39.71], [-4.95, 7.67, 37.81], [-6.34, 10.56, 37.61], [-0.62, 0.84, 36.95], [-7.77, 3.73, 36.74], [-9.33, 5.08, 34.86], [-5.01, 8.02, 34.65], [-7.88, 10.52, 33.66], [-7.67, 7.13, 33.6], [-9.31, 5.19, 32.12], [-8.84, 7.99, 30.87], [-6.45, 11.13, 29.21], [-11.69, 6.84, 31.85], [-4.87, 4.05, 40.64], [-6.27, 6.95, 40.52], [-1.97, 3.33, 39.87], [-3.37, 6.22, 39.71], [0.82, 7.67, 37.81], [-4.9, 4.45, 37.61], [-7.82, 6.95, 36.95], [-2.01, 3.73, 36.74], [-3.62, 5.25, 34.94], [-3.59, 2.02, 34.72], [-6.46, 4.26, 34.04], [-2.19, 7.3, 33.57], [-3.19, 4.37, 32.42], [-4.17, 8.51, 30.96], [-4.88, 2.76, 30.68], [-5.45, 5.98, 31.92]], "relaxed_positions_A": [[-8.64, 6.59, 8.09], [-6.48, 7.8, 7.36], [-6.48, 9.18, 9.58], [-8.64, 10.71, 9.75], [-8.64, 6.15, 11.91], [-6.48, 7.68, 11.82], [-6.48, 9.17, 14.01], [-8.64, 10.69, 14.01], [-8.64, 6.11, 16.17], [-6.48, 7.64, 16.17], [-6.48, 9.17, 18.34], [-8.64, 10.69, 18.34], [-8.64, 6.11, 20.5], [-6.48, 7.64, 20.5], [-6.48, 9.17, 22.66], [-8.64, 10.69, 22.66], [-8.76, 6.05, 24.85], [-6.52, 7.49, 24.7], [-6.44, 8.96, 26.79], [-8.59, 10.68, 27.06], [-6.72, 5.67, 31.1], [-6.5, 8.15, 29.36], [-4.32, 6.59, 8.09], [-2.15, 7.8, 7.36], [-6.48, 3.07, 9.58], [-8.64, 4.6, 9.75], [-4.32, 6.15, 11.91], [-2.16, 7.68, 11.82], [-6.48, 3.06, 14.01], [-8.64, 4.58, 14.01], [-4.32, 6.11, 16.17], [-2.16, 7.64, 16.17], [-6.48, 3.06, 18.34], [-8.64, 4.58, 18.34], [-4.32, 6.11, 20.5], [-2.16, 7.64, 20.5], [-6.48, 3.06, 22.66], [-8.64, 4.58, 22.66], [-4.27, 6.09, 24.84], [-2.19, 7.7, 24.82], [-6.6, 3.31, 26.82], [-8.82, 4.69, 27.08], [-3.62, 5.51, 29.6], [-2.35, 7.84, 28.91], [0.0, 0.48, 8.09], [-10.8, 7.8, 7.36], [2.17, 3.07, 9.58], [0.0, 4.6, 9.75], [0.01, 0.04, 11.91], [-10.8, 7.68, 11.82], [2.16, 3.06, 14.01], [0.0, 4.58, 14.01], [0.0, 0.0, 16.17], [-10.8, 7.64, 16.17], [2.16, 3.06, 18.34], [0.0, 4.58, 18.34], [0.0, 0.0, 20.5], [-10.8, 7.64, 20.5], [2.16, 3.06, 22.66], [0.0, 4.58, 22.66], [4.29, 6.06, 24.87], [-10.86, 7.62, 24.76], [-10.77, 9.18, 26.86], [-0.06, 4.53, 26.88], [3.29, 5.02, 29.71], [-11.18, 7.76, 29.03], [0.0, 6.59, 8.09], [-2.15, 1.69, 7.36], [-2.16, 3.07, 9.58], [-4.32, 4.6, 9.75], [0.01, 6.15, 11.91], [-2.16, 1.57, 11.82], [-2.16, 3.06, 14.01], [-4.32, 4.58, 14.01], [0.0, 6.11, 16.17], [-2.16, 1.53, 16.17], [-2.16, 3.06, 18.34], [-4.32, 4.58, 18.34], [0.0, 6.11, 20.5], [-2.16, 1.53, 20.5], [-2.16, 3.06, 22.66], [-4.32, 4.58, 22.66], [-0.06, 6.14, 24.79], [-2.18, 1.49, 24.8], [-2.29, 3.06, 26.89], [-4.35, 4.69, 27.07], [-0.2, 5.96, 29.11], [-2.45, 1.67, 29.2], [0.88, 4.04, 40.72], [-0.52, 6.95, 40.6], [-9.18, 9.44, 39.95], [2.39, 6.22, 39.79], [-10.72, 7.67, 37.89], [0.86, 4.45, 37.69], [-2.07, 6.95, 37.03], [-9.22, 9.84, 36.82], [2.36, 5.29, 34.84], [-10.66, 7.87, 34.77], [-0.49, 4.55, 34.23], [-0.64, 1.55, 33.8], [2.06, 3.56, 32.51], [1.76, 6.45, 31.87], [-0.25, 3.04, 30.44], [-1.38, 5.82, 31.54], [-6.32, 10.15, 40.72], [-12.04, 6.95, 40.6], [-3.42, 9.44, 39.95], [-9.14, 6.22, 39.79], [-4.95, 7.67, 37.89], [-6.35, 10.56, 37.69], [-0.63, 0.83, 37.03], [-7.78, 3.73, 36.82], [-9.33, 5.09, 34.96], [-4.99, 7.96, 34.71], [-7.89, 10.55, 33.73], [-7.83, 7.25, 33.67], [-9.32, 5.3, 32.2], [-8.97, 8.12, 30.74], [-6.42, 11.12, 29.23], [-11.67, 6.85, 31.92], [-4.88, 4.04, 40.72], [-6.28, 6.95, 40.6], [-1.98, 3.33, 39.95], [-3.37, 6.22, 39.79], [0.81, 7.67, 37.89], [-4.9, 4.45, 37.69], [-7.83, 6.95, 37.03], [-2.02, 3.73, 36.82], [-3.5, 5.17, 34.9], [-3.63, 1.98, 34.88], [-6.48, 4.34, 33.99], [-2.13, 7.38, 33.66], [-2.6, 3.47, 32.55], [-4.21, 8.58, 31.0], [-4.82, 2.8, 30.72], [-4.21, 5.77, 32.3]], "largest_force_eV_per_A": 0.06}, "notes_on_the_results": {"known_limit": "The crystals have begun to react or mix, which the values include, where atoms have lost at least half of their shortest bonds to their own crystal and are bonded to the other: 1 Cd of CdSe (from Se to Ag), 1 Se of CdSe (from Cd to Ca) and 1 Ca of CaAg (from Ag to Se). Against measurements of liquid metals on crystals with a gap, this method's works of separation did worse than predicting no change. They are those of ideal, clean faces, and can be many times the measured ones, above all on diamond, SiC and nitrides. Our DFT code often warns that a k-mesh, which is shifted off Γ, lacks the crystal's symmetry. For 107 bulk crystals with that warning, the HSE06 gaps were within 0.1 eV of VASP's. Its effect on the slabs is untested.", "warnings": ["The Fermi level has reached r²SCAN's own conduction band, whose carriers hold it back, so the barriers are less sure. The edges are read just behind the relaxed atoms.", "A negative barrier's size isn't reliable, since the edges were corrected after the charge had settled, and the k-mesh misses the band's extremum. It means that there is little or no barrier, and that the other is about the gap.", "The interface has rearranged, moving an atom of Cd in CdSe by 2.8 Å and an atom of Ca in CaAg by 3.4 Å. The work includes that, and another search could end elsewhere."]}, "run_times": ["structure search with the learned potential PET-MAD and D3 (136 atoms): 293 s on 16 vCPUs (AMD EPYC).", "r²SCAN+rVV10 potentials and edges of a bulk crystal in our DFT code (2 atoms): 6 s on 16 vCPUs (Intel Xeon).", "HSE06 band edges of a bulk crystal in our DFT code (2 atoms): 11 s on 16 vCPUs (Intel Xeon).", "r²SCAN+rVV10 relaxation of a slab in our DFT code, 3 runs (48 to 136 atoms): 47 to 577 s each on 16 vCPUs (AMD EPYC, Intel Xeon).", "r²SCAN+rVV10 single point of a slab in our DFT code, 3 runs (48 to 136 atoms): 34 to 307 s each on 16 vCPUs (AMD EPYC, Intel Xeon)."]}